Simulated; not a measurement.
{"series": "Tensile strength of grain boundaries in CoAl (CsCl type): symmetric tilt about [1-10]", "what_changes": "the tilt angle, which is 0° on (001)", "about": "These values are gathered from the members' own records, and the series may have further members that aren't given here. A pair of members is compared in the methods that have both. The methods disagree on it if two put it in opposite orders, each by more than any stated margin, and it's otherwise too close to tell if one is within that margin. Signs are counted likewise. A percentage is null where the mean size is within the margin. Agreement between methods doesn't show that they're right.", "quantities": [{"quantity": "the ideal tensile strength, in GPa", "methods_and_checks": ["Plane-wave PAW DFT in VASP 6.6.1 (our patched build, which its runs name), at 0 K, without vibrations or spin–orbit coupling. A periodic bicrystal is stretched along its boundaries' normal, with its width held at the bulk's and no shear strain, and its atoms are relaxed at each step. The strength is the highest normal stress on that path. r²SCAN, PBEsol and RPBE each have a path of their own, on their own lattice and with their own random shaking. The cell is too small for a crack or a dislocation to start locally, so this is an ideal strength, far above a real one. In our tests, other shaking and a finer k-mesh changed 15 strengths of six boundaries by a median 2%, but one by over 10% (Cu with Bi), and moved Cu's stresses before the peak by up to 9% of its strength, and Al's by about 5%. Merely rerunning an Ir boundary that rearranges changed its strength by up to 12%. Doubling the cell's narrow side lowered the strength of Mo's Σ5 (310) by 11%, and made the Σ3 (111) of Mo and W give way sooner too, but didn't change that of NiAl's Σ5 (310). A second code, our DFT code, with the unstretched cell's height and shear relaxed, gave seven r²SCAN strengths from 5% lower to 0.5% higher. Ideal strengths of grain boundaries have no lab check, as real ones fail from flaws at far lower stresses."], "members": [{"member": "71°, Σ3 (112)[1-10] symmetric tilt boundary"}, {"member": "109°, Σ3 (111)[1-10] symmetric tilt boundary"}]}, {"quantity": "its change from that of the perfect crystal, or of the weaker grain where they differ, in per cent", "methods_and_checks": ["Plane-wave PAW DFT in VASP 6.6.1 (our patched build, which its runs name), at 0 K, without vibrations or spin–orbit coupling. A periodic bicrystal is stretched along its boundaries' normal, with its width held at the bulk's and no shear strain, and its atoms are relaxed at each step. The strength is the highest normal stress on that path. r²SCAN, PBEsol and RPBE each have a path of their own, on their own lattice and with their own random shaking. The cell is too small for a crack or a dislocation to start locally, so this is an ideal strength, far above a real one. In our tests, other shaking and a finer k-mesh changed 15 strengths of six boundaries by a median 2%, but one by over 10% (Cu with Bi), and moved Cu's stresses before the peak by up to 9% of its strength, and Al's by about 5%. Merely rerunning an Ir boundary that rearranges changed its strength by up to 12%. Doubling the cell's narrow side lowered the strength of Mo's Σ5 (310) by 11%, and made the Σ3 (111) of Mo and W give way sooner too, but didn't change that of NiAl's Σ5 (310). A second code, our DFT code, with the unstretched cell's height and shear relaxed, gave seven r²SCAN strengths from 5% lower to 0.5% higher. Ideal strengths of grain boundaries have no lab check, as real ones fail from flaws at far lower stresses."], "members": [{"member": "71°, Σ3 (112)[1-10] symmetric tilt boundary"}, {"member": "109°, Σ3 (111)[1-10] symmetric tilt boundary"}]}]}